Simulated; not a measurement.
{"series": "Wet etching by OH⁻, with 3 further water molecules: SiF₃ bound to a metal through O", "what_changes": "the group that leaves", "about": "These values are gathered from the members' own records, and the series may have further members that aren't given here. A pair of members is compared in the methods that have both. The methods disagree on it if two put it in opposite orders, each by more than any stated margin, and it's otherwise too close to tell if one is within that margin. Signs are counted likewise. A percentage is null where the mean size is within the margin. Agreement between methods doesn't show that they're right.", "quantities": [{"quantity": "the free-energy barrier at 25 °C, in kJ/mol, as the largest rise from the separate reactants, their complex or an intermediate", "methods_and_checks": ["Each cluster is a free molecule, whose name gives the bond that breaks after a dash, or as atoms 1 and 2 of its SMILES, and one step's rate isn't a film's etch rate. The functionals' values are def2-TZVPD single points by PySCF 2.15.1, in SMD water unless another continuum is named, on B3LYP-D4's structures, which a learned potential proposed, and with B3LYP-D4's vibrations. Any CCSD(T) is Psi4 1.11's DLPNO, with MP2's correction to the basis limit and ωB97M-V's solvation. The separate reactants are the cluster alone, and the etchant with its waters, each at 1 mol/L but for water, which is pure. Every method's barrier is along the path whose top is the lowest found by ωB97M-V, though it may start from a minimum beside that path, and every method's highest free energy is on that same path, which needn't be the lowest by the other methods. These calculations missed their check against measurements. ωB97M-V's barriers are 13 kJ/mol (17%) off on average for molecules in water, and order 49 of 53 clearly different pairs rightly, but its differences are about as far off as the measured ones are large. Against films' etch rates it's 27 kJ/mol (30%) off for Si, Ge and their compounds, and 44 (54%) too low for metals' oxides. It orders only 24 of 35 clear pairs of films rightly, and wrongly makes nitride faster than silica in dilute HF, and Ge slower than Si in H₂O₂.", "A metal starts with at most four neighbours here, fewer than it has in many solids, and so may react far more easily than its film. Its levels include its uptake of water, which is taken to be fast, so they aren't like for like with a nonmetal's. It can take up only the case's own few waters, which it shares with any second metal, so it may still have too few.", "Water's own path also runs in such a bath, so a barrier above water's doesn't mean that this etchant slows the step."], "members": [{"member": "SiF₃–OAl(OH)₂(H₂O)", "note": "Associative. Its record lists a doubt.", "ωB97M-V": 35.1, "PBE0-D3(BJ)": 32.1, "r²SCAN-D4": 32.8, "LC-ωPBE-D3(BJ)": 35.8, "ωB97M-V in C-PCM": 31.9}, {"member": "SiF₃–OAl(OH)₃⁻", "note": "Associative. Its record lists a doubt.", "ωB97M-V": 66.5, "PBE0-D3(BJ)": 74.8, "r²SCAN-D4": 66.6, "LC-ωPBE-D3(BJ)": 70.5, "ωB97M-V in C-PCM": 66.4}, {"member": "SiF₃–OGa(OH)₂(H₂O)", "note": "Associative. Its record lists a doubt.", "ωB97M-V": 34.9, "PBE0-D3(BJ)": 32.3, "r²SCAN-D4": 31.7, "LC-ωPBE-D3(BJ)": 36.0, "ωB97M-V in C-PCM": 34.4}, {"member": "SiF₃–OTi(OH)₃", "note": "Associative.", "ωB97M-V": 51.2, "ωB97M-V in C-PCM": 55.3}, {"member": "SiF₃–OZr(OH)₃", "note": "Associative.", "ωB97M-V": 43.9, "PBE0-D3(BJ)": 46.2, "r²SCAN-D4": 42.4, "LC-ωPBE-D3(BJ)": 45.1, "ωB97M-V in C-PCM": 46.0}, {"member": "SiF₃–OHf(OH)₃", "note": "Associative.", "ωB97M-V": 44.3, "PBE0-D3(BJ)": 46.4, "r²SCAN-D4": 42.7, "LC-ωPBE-D3(BJ)": 45.1, "ωB97M-V in C-PCM": 45.9}, {"member": "SiF₃–OSn(OH)₃", "note": "Associative.", "ωB97M-V": 30.5, "PBE0-D3(BJ)": 30.4, "r²SCAN-D4": 27.1, "LC-ωPBE-D3(BJ)": 30.8, "ωB97M-V in C-PCM": 40.0}]}, {"quantity": "the path's highest free energy above the separate reactants at 25 °C, in kJ/mol", "methods_and_checks": ["Each cluster is a free molecule, whose name gives the bond that breaks after a dash, or as atoms 1 and 2 of its SMILES, and one step's rate isn't a film's etch rate. The functionals' values are def2-TZVPD single points by PySCF 2.15.1, in SMD water unless another continuum is named, on B3LYP-D4's structures, which a learned potential proposed, and with B3LYP-D4's vibrations. Any CCSD(T) is Psi4 1.11's DLPNO, with MP2's correction to the basis limit and ωB97M-V's solvation. The separate reactants are the cluster alone, and the etchant with its waters, each at 1 mol/L but for water, which is pure. Every method's barrier is along the path whose top is the lowest found by ωB97M-V, though it may start from a minimum beside that path, and every method's highest free energy is on that same path, which needn't be the lowest by the other methods. These calculations missed their check against measurements. ωB97M-V's barriers are 13 kJ/mol (17%) off on average for molecules in water, and order 49 of 53 clearly different pairs rightly, but its differences are about as far off as the measured ones are large. Against films' etch rates it's 27 kJ/mol (30%) off for Si, Ge and their compounds, and 44 (54%) too low for metals' oxides. It orders only 24 of 35 clear pairs of films rightly, and wrongly makes nitride faster than silica in dilute HF, and Ge slower than Si in H₂O₂.", "A metal starts with at most four neighbours here, fewer than it has in many solids, and so may react far more easily than its film. Its levels include its uptake of water, which is taken to be fast, so they aren't like for like with a nonmetal's. It can take up only the case's own few waters, which it shares with any second metal, so it may still have too few.", "Water's own path also runs in such a bath, so a barrier above water's doesn't mean that this etchant slows the step."], "members": [{"member": "SiF₃–OAl(OH)₂(H₂O)", "ωB97M-V": -38.6, "PBE0-D3(BJ)": -39.7, "r²SCAN-D4": -44.3, "LC-ωPBE-D3(BJ)": -33.5, "ωB97M-V in C-PCM": -56.2}, {"member": "SiF₃–OAl(OH)₃⁻", "ωB97M-V": 41.4, "PBE0-D3(BJ)": 46.2, "r²SCAN-D4": 31.5, "LC-ωPBE-D3(BJ)": 43.3, "ωB97M-V in C-PCM": 37.6}, {"member": "SiF₃–OGa(OH)₂(H₂O)", "ωB97M-V": -37.1, "PBE0-D3(BJ)": -36.1, "r²SCAN-D4": -44.6, "LC-ωPBE-D3(BJ)": -31.7, "ωB97M-V in C-PCM": -53.7}, {"member": "SiF₃–OTi(OH)₃", "ωB97M-V": -15.9, "ωB97M-V in C-PCM": -16.3}, {"member": "SiF₃–OZr(OH)₃", "ωB97M-V": -55.2, "PBE0-D3(BJ)": -30.5, "r²SCAN-D4": -50.6, "LC-ωPBE-D3(BJ)": -45.3, "ωB97M-V in C-PCM": -83.0}, {"member": "SiF₃–OHf(OH)₃", "ωB97M-V": -62.9, "PBE0-D3(BJ)": -37.5, "r²SCAN-D4": -56.7, "LC-ωPBE-D3(BJ)": -54.2, "ωB97M-V in C-PCM": -92.2}, {"member": "SiF₃–OSn(OH)₃", "ωB97M-V": -77.5, "PBE0-D3(BJ)": -60.0, "r²SCAN-D4": -83.9, "LC-ωPBE-D3(BJ)": -71.7, "ωB97M-V in C-PCM": -85.7}]}]}